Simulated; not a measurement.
{"material": "Pm-3m AuZn(100) on C2/m Sc₂Si₂O₇(010)", "family": "metals on semiconductors and insulators", "design": {"substrate": "Sc2Si2O7", "film": "AuZn", "fit": 1}, "method": "One abrupt interface between two stoichiometric slabs in vacuum, at 0 K, with the film strained to the substrate. Indices are on the axes of each space group's standard setting. Each crystal was relaxed beforehand in r²SCAN+rVV10 in VASP. The learned potential PET-MAD ranked its faces and endings, and with D3 chose the arrangement, and but for magnetic metals and some other magnets set the film's thinning and inner displacements and each slab's far face, which DFT holds as they are. r²SCAN+rVV10 in our DFT code (PAW, 480 eV, dipole correction) relaxed up to 6 Å on each side of the interface, and the same atoms of each slab alone, for up to three pairs of endings. The values are those of the pair with the highest work of separation less the cost of its two cuts, which is the potential's less what the bare slabs gain in DFT. Band edges are those of the unstrained bulk crystals in HSE06, plus any spin–orbit shift from r²SCAN in VASP, lined up by the atoms' potentials in each slab's middle, and followed to the interface along any field there.", "check_against_measurements": {"summary": "The barriers were compared with published measurements on 249 pairs, whatever face was measured and with a pair's two barriers related by its measured gap, and were 0.45 eV off for electrons and 0.53 for holes (root mean square), with the largest misses on wide gaps. Their differences between two substrates under one metal beat predicting none, though for electrons only narrowly without the gaps of over 5 eV, but those between two metals on one substrate didn't: they were 0.44 eV off against 0.38, though 70% of those measured at 0.2 eV or more had the right sign. The works were compared with those of 62 pairs, mostly from liquid drops on ceramics or glass and then raised by 28% (the median by which the solid metals' calculated surface energies exceed their liquids' measured surface tensions), and were 0.76 J/m² too high on average, most of all on nitrides, SiC and diamond, and their differences were worse than predicting none (1.04 against 0.54 J/m²). The dipole is unchecked. Where two metals' barriers were calculated to differ by 0.65 eV or more, the measured difference was typically a third of that, so a ranking of metals is the calculation's, and may not hold in real contacts. The 25 electron barriers that were calculated at 0.6 eV or less, with 1.5 eV or more for holes, were 0.5 eV too low on average. About a fifth of the library was added after this comparison: most of its magnets, ordered alloys and semimetals, every crystal of over 24 atoms, and those with Pr, Nd or a noble gas. Eleven electron barriers with those metals, seven of them Cr's, were then 0.77 eV off, or 0.43 without Cr on BN, which was 2.2 eV too low. Three more were stopped unfinished.", "properties": {"electron barrier": {"bar": "missed, with an error in a change of substrate of 0.63 eV, against a bar of 0.40 and 1.31 for predicting no change", "least_change_taken_as_resolved": "0.65 eV"}, "hole barrier": {"bar": "missed, with an error in a change of substrate of 0.80 eV, against a bar of 0.40 and 1.71 for predicting no change", "least_change_taken_as_resolved": "0.8 eV"}}, "failed": {"a barrier's change between two metals on one substrate": "an error of 0.44 eV, against a bar of 0.40 and 0.38 for predicting no change", "work of separation": "an error in a change of 1.04 J/m², against a bar of 0.45 and 0.54 for predicting no change"}}, "known_limit": "Against measurements of liquid metals on crystals with a gap, this method's works of separation did worse than predicting no change. They are those of ideal, clean faces, and can be many times the measured ones, above all on diamond, SiC and nitrides.", "warnings": ["Nothing tests how far the two crystals would react in time, or whether this interface could be grown. Other faces, endings or oxygen contents can give very different values."], "caution": "Some of these results are doubtful; see the notes after them.", "substrate": {"formula": "Sc2Si2O7", "space_group": "C2/m", "lattice_lengths_A": [6.513, 8.496, 4.681], "face": "(010)", "cells_in_the_ending": 1, "outer_planes_before_relaxing": "ScO₂, Si₂O₃ at 1.6 Å, ScO₂ at 3.1 Å", "on_the_relaxed_bare_face": "each element's outermost atom lies at a depth of 0.0 Å for O, 0.1 Å for Sc and 1.3 Å for Si", "hse06_gap_eV": 6.39, "r2scan_rvv10_gap_without_spin_orbit_coupling_eV": 4.94, "spin_orbit_coupling_included": false, "bare_ionisation_energy_eV": 7.28, "bare_electron_affinity_eV": 0.9}, "film": {"formula": "AuZn", "space_group": "Pm-3m", "lattice_lengths_A": [3.14, 3.14, 3.14], "face": "(100)", "cells_in_the_ending": 1, "outer_planes_before_relaxing": "Zn, Au at 1.6 Å", "on_the_relaxed_bare_face": "each element's outermost atom lies at a depth of 0.0 Å for Zn and 0.6 Å for Au", "note": "The lattice lengths are the unstrained crystal's, and the bare levels the strained film's.", "bare_work_function_eV": 4.41}, "fit": "6 cells of AuZn(100) on 2 of Sc₂Si₂O₇(010), with [01-2] along [101], in 59.5 Å² and 158 atoms; the film is strained by +1.6% and −1.1% in the plane and −0.2% along its normal", "values": {"electron_barrier_eV": 1.71, "hole_barrier_eV": 4.68, "work_of_separation_J_per_m2": 1.35, "shortest_distance_across_A": 1.98, "interface_dipole_eV": 1.81}, "standard_errors": {}, "definitions": {"electron_barrier_eV": "The substrate's conduction edge less the Fermi level.", "hole_barrier_eV": "The Fermi level less the substrate's valence edge.", "work_of_separation_J_per_m2": "The energy to part the interface into two relaxed slabs, with the film still strained.", "shortest_distance_across_A": "The shortest distance between an atom of the substrate and one of the film.", "interface_dipole_eV": "How far joining raises the film's levels against the substrate's, from where a common vacuum level puts them."}, "search": ["the learned potential PET-MAD, with D3's dispersion, relaxed 32 placings of 2 pairs of endings, and has a work of separation of 1.51 J/m² for this one", "Sc₂Si₂O₇ ends, before relaxing and in one cell of its face, in ScO₂, Si₂O₃ at 1.6 Å, ScO₂ at 3.1 Å", "AuZn ends, before relaxing and in one cell of its face, in Zn, Au at 1.6 Å"], "other_endings": ["in the same DFT with AuZn ending in Au, Zn at 1.6 Å, which ranks 0.55 J/m² behind: electron barrier 2.86 eV, hole barrier 3.53 eV, dipole +1.24 eV and work of separation 0.90 J/m², with a bare work function of 5.00 eV for AuZn and Au–O nearest across (its joined cell's furthest atom, of Zn, moved 0.49 Å)"], "bonding": "shortest distance across 1.98 Å (Zn–O, the film's atom first); contacts within 1.17 times their covalent radii and 0.7 Å of both atoms' shortest: Zn–O 6.7 per nm² at 1.98–2.02 Å, Au–Sc 3.4 per nm² at 2.83–2.86 Å, Zn–Sc 3.4 per nm² at 2.94–2.97 Å", "structure": {"cell_A": [[3.248, 6.353, 0.0], [-6.114, 6.353, 0.0], [0.0, 0.0, 46.08]], "symbols": "Sc O O Si Si O O O O O Sc Sc O O Si Si O O O O O Sc Sc O O Si Si O O O O O Sc Sc O O Si Si O O O O O Sc Sc O O Si Si O O O O O Sc Sc O O Si Si O O O O O Sc Sc O O Si Si O O O O O Sc Sc O O Si Si O O O O O Sc Sc O O Si Si O O O O O Sc Sc O O Si Si O O O O O Sc Au Zn Au Zn Au Zn Au Zn Au Zn Au Zn Au Zn Au Zn Au Zn Au Zn Au Zn Au Zn Au Zn Au Zn Au Zn Au Zn Au Zn Au Zn Au Zn Au Zn Au Zn Au Zn Au Zn Au Zn", "substrate_atoms": 110, "positions_from_the_learned_potential_A": [[-0.72, 3.18, 6.83], [0.71, 1.76, 6.75], [-3.58, 10.95, 6.75], [1.69, 4.95, 8.07], [-4.56, 7.75, 8.07], [-3.77, 6.35, 7.94], [0.4, 3.93, 8.28], [-3.27, 8.78, 8.28], [-3.52, 11.27, 9.45], [0.65, 1.44, 9.45], [-0.72, 3.18, 9.86], [-0.0, 0.0, 10.79], [-0.07, 4.68, 11.1], [-2.8, 8.03, 11.1], [-3.74, 8.11, 12.43], [0.87, 4.6, 12.43], [1.62, 3.18, 12.43], [-4.96, 7.03, 12.43], [2.09, 5.68, 12.43], [-2.81, 8.03, 13.77], [-0.05, 4.68, 13.77], [3.25, 6.35, 14.05], [-0.72, 3.18, 15.06], [0.66, 1.5, 15.34], [-3.53, 11.2, 15.34], [1.66, 4.93, 16.68], [-4.52, 7.78, 16.68], [-3.77, 6.35, 16.68], [0.44, 3.85, 16.68], [-3.3, 8.86, 16.68], [-3.53, 11.2, 18.02], [0.66, 1.5, 18.02], [-0.72, 3.18, 18.3], [3.25, 6.35, 19.31], [-0.05, 4.68, 19.58], [-2.81, 8.03, 19.58], [-3.74, 8.11, 20.93], [0.87, 4.6, 20.93], [1.62, 3.18, 20.93], [-4.96, 7.03, 20.93], [2.09, 5.68, 20.93], [-2.82, 8.02, 22.27], [-0.05, 4.69, 22.27], [-6.11, 6.35, 22.53], [-0.7, 3.2, 23.5], [0.61, 1.53, 23.88], [-3.48, 11.17, 23.87], [1.77, 4.93, 25.24], [-4.63, 7.78, 25.25], [-4.01, 6.3, 25.3], [0.43, 3.99, 25.16], [-3.29, 8.72, 25.16], [-3.43, 10.99, 26.56], [0.57, 1.73, 26.58], [-0.8, 3.32, 26.61], [-2.15, 9.53, 6.83], [-0.72, 8.11, 6.75], [-2.15, 4.6, 6.75], [-2.99, 4.95, 8.07], [0.12, 7.75, 8.07], [0.91, 6.35, 7.94], [-1.03, 10.28, 8.28], [-1.84, 2.42, 8.28], [-2.09, 4.91, 9.45], [-0.78, 7.79, 9.45], [-2.15, 9.53, 9.86], [-1.43, 6.35, 10.79], [-1.5, 11.03, 11.1], [-1.37, 1.67, 11.1], [0.94, 8.11, 12.43], [-3.81, 4.6, 12.43], [0.19, 9.53, 12.43], [-0.28, 7.03, 12.43], [-2.59, 5.68, 12.43], [-1.38, 1.67, 13.77], [-1.49, 11.03, 13.77], [-1.43, 6.35, 14.05], [-2.15, 9.53, 15.06], [-0.77, 7.85, 15.34], [-2.1, 4.85, 15.34], [-3.02, 4.93, 16.68], [0.16, 7.78, 16.68], [0.91, 6.35, 16.68], [-0.99, 10.2, 16.68], [-1.87, 2.5, 16.68], [-2.1, 4.85, 18.02], [-0.77, 7.85, 18.02], [-2.15, 9.53, 18.3], [-1.43, 6.35, 19.31], [-1.49, 11.03, 19.58], [-1.38, 1.67, 19.58], [0.94, 8.11, 20.93], [-3.81, 4.6, 20.93], [0.19, 9.53, 20.93], [-0.28, 7.03, 20.93], [-2.59, 5.68, 20.93], [-1.38, 1.68, 22.27], [-1.49, 11.02, 22.27], [-1.43, 6.35, 22.52], [-2.16, 9.51, 23.5], [-0.74, 7.76, 23.87], [-2.13, 4.95, 23.88], [-3.11, 4.98, 25.17], [0.24, 7.73, 25.17], [1.15, 6.41, 25.29], [-1.01, 10.17, 25.09], [-1.86, 2.54, 25.09], [-2.25, 4.82, 26.55], [-0.61, 7.89, 26.54], [-2.07, 9.38, 26.61], [-1.45, 3.2, 39.33], [-2.98, 4.79, 37.93], [-1.44, 3.21, 36.27], [-2.97, 4.8, 34.74], [-1.45, 3.2, 33.19], [-2.99, 4.5, 31.45], [-1.57, 2.96, 29.38], [-2.75, 5.15, 28.43], [-1.39, 6.38, 39.33], [-2.91, 7.97, 37.93], [-1.38, 6.38, 36.27], [-2.91, 7.97, 34.74], [-1.39, 6.37, 33.23], [-2.89, 8.03, 31.72], [-1.41, 6.34, 30.39], [-2.97, 7.8, 28.94], [-1.32, 9.56, 39.33], [-2.85, 11.15, 37.93], [-1.32, 9.56, 36.27], [-2.85, 11.15, 34.74], [-1.3, 9.57, 33.23], [-2.87, 11.11, 31.72], [-1.33, 9.73, 29.36], [-3.29, 11.38, 28.48], [-4.51, 6.38, 39.33], [0.08, 1.62, 37.93], [-4.5, 6.38, 36.27], [0.08, 1.62, 34.74], [-4.46, 6.34, 33.13], [0.11, 1.68, 31.63], [-4.61, 6.13, 30.09], [0.49, 1.51, 28.55], [-4.44, 9.56, 39.33], [0.14, 4.79, 37.93], [-4.44, 9.56, 36.27], [0.15, 4.8, 34.74], [-4.45, 9.54, 33.25], [0.17, 4.74, 31.73], [-4.38, 9.59, 30.17], [0.14, 4.85, 28.94], [1.74, 6.38, 39.33], [0.21, 7.97, 37.93], [1.74, 6.38, 36.27], [0.21, 7.97, 34.74], [1.72, 6.46, 33.15], [0.16, 8.2, 31.5], [1.74, 6.57, 30.14], [-0.11, 7.53, 28.42]], "relaxed_positions_A": [[-0.72, 3.18, 6.83], [0.71, 1.76, 6.75], [-3.58, 10.95, 6.75], [1.69, 4.95, 8.07], [-4.56, 7.75, 8.07], [-3.77, 6.35, 7.94], [0.4, 3.93, 8.28], [-3.27, 8.78, 8.28], [-3.52, 11.27, 9.45], [0.65, 1.44, 9.45], [-0.72, 3.18, 9.86], [-0.0, 0.0, 10.79], [-0.07, 4.68, 11.1], [-2.8, 8.03, 11.1], [-3.74, 8.11, 12.43], [0.87, 4.6, 12.43], [1.62, 3.18, 12.43], [-4.96, 7.03, 12.43], [2.09, 5.68, 12.43], [-2.81, 8.03, 13.77], [-0.05, 4.68, 13.77], [3.25, 6.35, 14.05], [-0.72, 3.18, 15.06], [0.66, 1.5, 15.34], [-3.53, 11.2, 15.34], [1.66, 4.93, 16.68], [-4.52, 7.78, 16.68], [-3.77, 6.35, 16.68], [0.44, 3.85, 16.68], [-3.3, 8.86, 16.68], [-3.53, 11.2, 18.02], [0.66, 1.5, 18.02], [-0.72, 3.18, 18.3], [3.25, 6.35, 19.31], [-0.05, 4.68, 19.58], [-2.81, 8.03, 19.58], [-3.74, 8.11, 20.93], [0.87, 4.6, 20.93], [1.62, 3.18, 20.93], [-4.96, 7.03, 20.93], [2.09, 5.68, 20.93], [-2.81, 8.01, 22.26], [-0.06, 4.69, 22.26], [-6.11, 6.35, 22.56], [-0.71, 3.2, 23.52], [0.6, 1.55, 23.86], [-3.47, 11.15, 23.84], [1.77, 4.93, 25.22], [-4.64, 7.77, 25.24], [-4.08, 6.27, 25.25], [0.42, 4.01, 25.13], [-3.29, 8.69, 25.14], [-3.42, 10.97, 26.53], [0.56, 1.75, 26.56], [-0.79, 3.36, 26.63], [-2.15, 9.53, 6.83], [-0.72, 8.11, 6.75], [-2.15, 4.6, 6.75], [-2.99, 4.95, 8.07], [0.12, 7.75, 8.07], [0.91, 6.35, 7.94], [-1.03, 10.28, 8.28], [-1.84, 2.42, 8.28], [-2.09, 4.91, 9.45], [-0.78, 7.79, 9.45], [-2.15, 9.53, 9.86], [-1.43, 6.35, 10.79], [-1.5, 11.03, 11.1], [-1.37, 1.67, 11.1], [0.94, 8.11, 12.43], [-3.81, 4.6, 12.43], [0.19, 9.53, 12.43], [-0.28, 7.03, 12.43], [-2.59, 5.68, 12.43], [-1.38, 1.67, 13.77], [-1.49, 11.03, 13.77], [-1.43, 6.35, 14.05], [-2.15, 9.53, 15.06], [-0.77, 7.85, 15.34], [-2.1, 4.85, 15.34], [-3.02, 4.93, 16.68], [0.16, 7.78, 16.68], [0.91, 6.35, 16.68], [-0.99, 10.2, 16.68], [-1.87, 2.5, 16.68], [-2.1, 4.85, 18.02], [-0.77, 7.85, 18.02], [-2.15, 9.53, 18.3], [-1.43, 6.35, 19.31], [-1.49, 11.03, 19.58], [-1.38, 1.67, 19.58], [0.94, 8.11, 20.93], [-3.81, 4.6, 20.93], [0.19, 9.53, 20.93], [-0.28, 7.03, 20.93], [-2.59, 5.68, 20.93], [-1.37, 1.68, 22.26], [-1.49, 11.02, 22.26], [-1.43, 6.35, 22.54], [-2.16, 9.5, 23.52], [-0.72, 7.77, 23.86], [-2.15, 4.95, 23.86], [-3.13, 4.97, 25.17], [0.26, 7.74, 25.16], [1.2, 6.44, 25.22], [-1.01, 10.14, 25.1], [-1.86, 2.57, 25.1], [-2.26, 4.84, 26.53], [-0.61, 7.86, 26.52], [-2.08, 9.34, 26.64], [-1.42, 3.21, 39.38], [-2.95, 4.8, 37.97], [-1.42, 3.22, 36.31], [-2.95, 4.81, 34.78], [-1.43, 3.19, 33.18], [-3.0, 4.51, 31.45], [-1.61, 2.96, 29.35], [-2.72, 5.16, 28.46], [-1.36, 6.39, 39.38], [-2.89, 7.98, 37.97], [-1.36, 6.39, 36.31], [-2.88, 7.98, 34.78], [-1.36, 6.38, 33.3], [-2.86, 8.07, 31.74], [-1.4, 6.33, 30.47], [-2.96, 7.76, 28.99], [-1.3, 9.57, 39.38], [-2.82, 11.16, 37.97], [-1.29, 9.57, 36.31], [-2.82, 11.16, 34.78], [-1.27, 9.61, 33.26], [-2.88, 11.13, 31.74], [-1.34, 9.72, 29.34], [-3.31, 11.34, 28.47], [-4.48, 6.39, 39.38], [0.11, 1.63, 37.97], [-4.48, 6.39, 36.31], [0.11, 1.63, 34.78], [-4.43, 6.35, 33.13], [0.16, 1.66, 31.62], [-4.65, 6.08, 30.02], [0.48, 1.54, 28.57], [-4.42, 9.57, 39.38], [0.17, 4.8, 37.97], [-4.41, 9.57, 36.31], [0.17, 4.81, 34.78], [-4.43, 9.54, 33.3], [0.22, 4.73, 31.74], [-4.35, 9.59, 30.18], [0.12, 4.85, 28.99], [1.76, 6.39, 39.38], [0.23, 7.98, 37.97], [1.76, 6.39, 36.31], [0.24, 7.98, 34.78], [1.73, 6.49, 33.16], [0.16, 8.2, 31.51], [1.75, 6.62, 30.08], [-0.16, 7.51, 28.46]], "largest_force_eV_per_A": 0.062}, "notes_on_the_results": {"warnings": ["Alone, the slab of AuZn has rearranged, moving an atom of Au by 1.8 Å. Its bare levels are that slab's, and the work is measured against it."]}, "run_times": ["structure search with the learned potential PET-MAD and D3 (158 atoms): 407 s on 16 vCPUs (AMD EPYC).", "r²SCAN+rVV10 potentials and edges of a bulk crystal in our DFT code (11 atoms): 5 s on 16 vCPUs (AMD EPYC).", "HSE06 band edges of a bulk crystal in our DFT code (11 atoms): 7 s on 16 vCPUs (AMD EPYC).", "r²SCAN+rVV10 relaxation of a slab in our DFT code, 5 runs (48 to 158 atoms): 105 to 1,281 s each on 16 vCPUs (Intel Xeon).", "r²SCAN+rVV10 single point of a slab in our DFT code, 5 runs (48 to 158 atoms): 68 to 805 s each on 16 vCPUs (AMD EPYC, Intel Xeon)."]}